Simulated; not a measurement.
{"material": "amorphous Al₆₁Si₃₉ oxynitride with 14% N", "family": "silicate, aluminate and oxynitride glasses", "design": {"Al": 61, "Mg": 0, "Sr": 0, "La": 0, "Y": 0, "Sc": 0, "Ta": 0, "Ti": 0, "nitrogen": 14}, "nominal_atomic_percent": {"Al": 23.61, "Si": 15.09, "O": 52.72, "N": 8.58}, "method": "One small cell of this glass, which a learned potential quenched from the melt. r²SCAN in the DFT code relaxed the atoms without spin, in a cell whose volume the potential had set, and HSE06 was run on the result. A gap lies between a cell's highest filled and lowest empty levels at Γ, so tail and defect states count. The formation energy is from the elements' crystals and O₂ and N₂ molecules, with no correction. The quench is many orders of magnitude faster than any real melt's, and the glass has no hydrogen or pores, so a deposited film may be denser or lighter. This composition may crystallise, unmix or lose nitrogen when it is really melted.", "check_against_measurements": "None of these values has been checked against measurements.", "atoms_in_the_cell": {"Al": 19, "N": 7, "O": 42, "Si": 12}, "shows_crystalline_order": false, "formation_energy_ev_per_atom": -2.733, "r2scan_gap_ev": 3.742, "hse06_gap_ev": 4.687, "relaxation": {"converged": true, "steps": 4, "energy_change_ev": -0.049, "largest_force_left_ev_per_angstrom": 0.066}, "structure_from_the_learned_potential": {"cubic_cell_side_angstrom": 9.914, "positions_angstrom": {"Al": [[2.537, 4.414, 6.686], [6.852, 4.937, 0.306], [0.333, 8.744, 7.338], [7.544, 5.444, 7.15], [3.947, 6.66, 1.538], [2.307, 7.132, 8.611], [0.875, 1.854, 6.224], [5.691, 6.892, 8.804], [4.304, 2.627, 3.567], [9.362, 4.582, 4.868], [9.466, 3.891, 1.905], [8.823, 2.075, 4.369], [0.435, 6.787, 5.662], [4.345, 8.588, 6.729], [3.508, 1.991, 0.706], [0.996, 9.447, 4.071], [6.757, 4.455, 3.211], [5.907, 1.564, 1.786], [8.935, 0.578, 1.725]], "N": [[4.096, 1.216, 2.379], [6.384, 8.5, 9.392], [2.41, 2.636, 6.686], [2.635, 1.31, 9.202], [4.886, 2.439, 7.719], [4.787, 8.331, 1.882], [7.126, 0.263, 1.683]], "O": [[5.309, 5.927, 0.479], [9.517, 9.127, 2.892], [5.153, 9.664, 4.293], [2.547, 6.356, 0.352], [6.142, 6.515, 6.785], [0.558, 8.553, 5.514], [6.92, 3.359, 9.529], [9.0, 5.69, 6.218], [0.534, 4.48, 3.305], [5.723, 3.2, 2.531], [6.809, 3.941, 6.674], [1.108, 7.082, 7.302], [9.402, 6.694, 3.954], [1.672, 5.379, 5.286], [0.552, 0.662, 7.573], [9.135, 2.183, 2.492], [8.531, 8.67, 7.647], [4.307, 4.764, 6.218], [7.545, 0.99, 4.892], [2.241, 5.019, 8.328], [3.145, 3.713, 0.718], [7.538, 7.587, 1.983], [2.958, 5.986, 2.869], [3.447, 0.118, 6.921], [1.427, 8.737, 8.973], [9.63, 3.067, 5.749], [6.137, 9.256, 6.652], [0.116, 0.679, 0.385], [7.305, 5.886, 8.827], [7.438, 8.322, 4.52], [0.512, 1.098, 4.645], [2.578, 9.165, 3.454], [8.009, 3.761, 4.145], [5.174, 2.539, 5.035], [2.908, 3.554, 3.796], [7.844, 4.747, 1.762], [5.84, 5.584, 4.201], [4.134, 7.378, 5.461], [4.034, 7.48, 8.159], [5.201, 1.65, 0.172], [0.592, 4.375, 0.567], [7.198, 1.022, 8.364]], "Si": [[6.139, 2.156, 8.84], [5.361, 3.357, 6.371], [6.607, 9.623, 5.024], [5.12, 6.13, 5.534], [3.347, 1.591, 7.621], [8.453, 7.866, 3.323], [4.096, 9.492, 2.989], [6.428, 8.658, 1.231], [2.083, 4.728, 0.052], [2.11, 4.91, 3.673], [1.201, 0.451, 9.15], [7.156, 9.325, 8.12]]}}, "structure_relaxed_by_dft": {"cubic_cell_side_angstrom": 9.914, "positions_angstrom": {"Al": [[2.537, 4.409, 6.681], [6.847, 4.933, 0.306], [0.344, 8.758, 7.339], [7.54, 5.451, 7.161], [3.935, 6.678, 1.545], [2.302, 7.138, 8.614], [0.878, 1.855, 6.217], [5.693, 6.895, 8.804], [4.3, 2.63, 3.579], [9.36, 4.577, 4.87], [9.461, 3.885, 1.89], [8.832, 2.07, 4.37], [0.428, 6.796, 5.667], [4.35, 8.592, 6.725], [3.509, 1.981, 0.694], [0.992, 9.445, 4.067], [6.758, 4.449, 3.219], [5.906, 1.567, 1.79], [8.924, 0.576, 1.707]], "N": [[4.091, 1.215, 2.387], [6.399, 8.496, 9.393], [2.414, 2.632, 6.666], [2.633, 1.314, 9.191], [4.889, 2.435, 7.724], [4.785, 8.337, 1.883], [7.118, 0.259, 1.694]], "O": [[5.301, 5.929, 0.482], [9.515, 9.139, 2.89], [5.156, 9.663, 4.303], [2.535, 6.356, 0.354], [6.144, 6.519, 6.788], [0.567, 8.552, 5.515], [6.925, 3.349, 9.542], [8.999, 5.689, 6.22], [0.525, 4.476, 3.297], [5.722, 3.204, 2.534], [6.807, 3.947, 6.692], [1.1, 7.082, 7.305], [9.393, 6.702, 3.959], [1.651, 5.372, 5.283], [0.572, 0.663, 7.568], [9.127, 2.179, 2.483], [8.54, 8.687, 7.645], [4.309, 4.763, 6.222], [7.555, 0.986, 4.895], [2.249, 5.019, 8.322], [3.143, 3.708, 0.708], [7.542, 7.588, 1.975], [2.942, 5.996, 2.876], [3.453, 0.122, 6.899], [1.422, 8.74, 8.961], [9.635, 3.069, 5.747], [6.141, 9.254, 6.657], [0.116, 0.676, 0.376], [7.296, 5.888, 8.837], [7.444, 8.329, 4.507], [0.523, 1.102, 4.638], [2.581, 9.15, 3.458], [8.015, 3.755, 4.138], [5.179, 2.549, 5.04], [2.897, 3.556, 3.807], [7.835, 4.75, 1.766], [5.844, 5.581, 4.206], [4.141, 7.375, 5.461], [4.036, 7.484, 8.165], [5.202, 1.637, 0.178], [0.591, 4.356, 0.547], [7.201, 1.018, 8.384]], "Si": [[6.135, 2.15, 8.851], [5.361, 3.351, 6.383], [6.616, 9.623, 5.024], [5.129, 6.129, 5.543], [3.351, 1.591, 7.615], [8.455, 7.875, 3.311], [4.098, 9.488, 3.001], [6.431, 8.659, 1.226], [2.086, 4.723, 0.041], [2.094, 4.904, 3.669], [1.207, 0.45, 9.146], [7.162, 9.328, 8.124]]}}, "run_times": ["a learned potential's quench at 7 K/ps in LAMMPS, 4 melts to a run, 4 runs (398 to 403 atoms): 4,124 to 4,232 s each on 4 vCPUs (AMD EPYC).", "a learned potential's quench of 6 small cells in LAMMPS (80 atoms): 254 s on 4 vCPUs (AMD EPYC).", "r²SCAN relaxation, 6 runs (78 to 80 atoms): 12 to 102 s each on 16 vCPUs (AMD EPYC, Intel Xeon).", "r²SCAN single point, 6 runs (78 to 80 atoms): 4 to 14 s each on 16 vCPUs (AMD EPYC, Intel Xeon).", "HSE06 single point, 6 runs (78 to 80 atoms): 18 to 33 s each on 16 vCPUs (AMD EPYC, Intel Xeon)."]}